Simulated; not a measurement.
{"material": "Pnnm Bi₂O₂S(021) on P4/mmm K₂PdCl₄(100)", "family": "junctions of semiconductors and insulators", "design": {"substrate": "K2PdCl4", "film": "Bi2O2S", "fit": 1}, "method": "One abrupt interface between two stoichiometric slabs in vacuum, at 0 K, with the film strained to the substrate. Indices are on the axes of each space group's standard setting. Each crystal was relaxed beforehand in r²SCAN+rVV10 in VASP. The learned potential PET-MAD ranked its faces and endings, and with D3 chose the arrangement, and but for magnetic metals and some other magnets set the film's thinning and inner displacements and each slab's far face, which DFT holds as they are. r²SCAN+rVV10 in our DFT code (PAW, 480 eV, dipole correction) relaxed up to 6 Å on each side of the interface, and the same atoms of each slab alone, for up to three pairs of endings. The values are those of the pair with the highest work of separation less the cost of its two cuts, which is the potential's less what the bare slabs gain in DFT. Band edges are those of the unstrained bulk crystals in HSE06, plus any spin–orbit shift, lined up by the atoms' potentials in each slab's middle, and followed to the interface along any field there. The spin–orbit shifts of Bi₂O₂S are HSE06's own, on that build. They're how far the whole zone's edges move, against the mean potential, when the coupling is turned on. The spin–orbit shifts of K₂PdCl₄ are from r²SCAN in VASP.", "check_against_measurements": {"summary": "The valence offsets were compared with published measurements on 103 pairs, whatever face was measured, and the conduction offsets on 40, many of them derived from measured gaps. They were 0.91 and 0.93 eV off (root mean square). Half of the valence offsets were within 0.38 eV, but 19 missed by over 1 eV, and the worst by 3.9 eV. Sorted afterwards, those with a face that is said to be made neutral by a partly filled plane, or with a warning of a field, did no better than predicting no change, and those with a gap of over 6 eV were about 1.2 eV off. The work and the dipole are unchecked. About a fifth of the library was added after this comparison: most of its magnets, ordered alloys and semimetals, every crystal of over 24 atoms, and those with Pr, Nd or a noble gas.", "properties": {"valence offset": {"bar": "missed, with a mean error in a change of 0.92 eV, against a bar of 0.35 and 1.76 for predicting no change", "least_change_taken_as_resolved": "0.95 eV"}, "conduction offset": {"bar": "missed, with a mean error in a change of 0.70 eV, against a bar of 0.35 and 1.42 for predicting no change", "least_change_taken_as_resolved": "0.95 eV"}}}, "warnings": ["Nothing tests how far the two crystals would react in time, or whether this interface could be grown. Other faces, endings or oxygen contents can give very different values."], "caution": "Some of these results are doubtful; see the notes after them.", "substrate": {"formula": "K2PdCl4", "space_group": "P4/mmm", "lattice_lengths_A": [7.004, 7.004, 4.011], "face": "(100)", "cells_in_the_ending": 2, "outer_planes_before_relaxing": "K, Cl₄ at 1.9 Å", "on_the_relaxed_bare_face": "each element's outermost atom lies at a depth of 0.0 Å for K, 1.5 Å for Cl and 3.1 Å for Pd", "hse06_gap_eV": 3.05, "r2scan_rvv10_gap_without_spin_orbit_coupling_eV": 1.65, "spin_orbit_coupling_included": true, "bare_ionisation_energy_eV": 5.45, "bare_electron_affinity_eV": 2.4}, "film": {"formula": "Bi2O2S", "space_group": "Pnnm", "lattice_lengths_A": [3.871, 11.922, 3.836], "face": "(021)", "cells_in_the_ending": 1, "outer_planes_before_relaxing": "Bi, O₂S at 0.7 Å, Bi₂ at 1.5 Å, O₂S at 2.3 Å (the cut goes through a plane of Bi₂, and leaves it partly filled, with Bi)", "on_the_relaxed_bare_face": "each element's outermost atom lies at a depth of 0.0 Å for Bi, 0.4 Å for O and 0.6 Å for S", "note": "The lattice lengths are the unstrained crystal's, and the bare levels the strained film's.", "hse06_gap_eV": 1.23, "r2scan_rvv10_gap_without_spin_orbit_coupling_eV": 1.17, "spin_orbit_coupling_included": true, "bare_ionisation_energy_eV": 5.31, "bare_electron_affinity_eV": 4.09}, "fit": "2 cells of Bi₂O₂S(021) on 4 of K₂PdCl₄(100), with [100] along [001], in 112.4 Å² and 224 atoms; the film is strained by +3.6% and −1.2% in the plane and −0.6% along its normal", "values": {"valence_offset_eV": 1.16, "conduction_offset_eV": -0.66, "work_of_separation_J_per_m2": 0.34, "shortest_distance_across_A": 2.59, "interface_dipole_eV": 1.03, "alignment": "straddling (type I), with the lower conduction edge in Bi₂O₂S and the higher valence edge in Bi₂O₂S"}, "standard_errors": {}, "definitions": {"valence_offset_eV": "The film's valence edge less the substrate's.", "conduction_offset_eV": "The film's conduction edge less the substrate's.", "work_of_separation_J_per_m2": "The energy to part the interface into two relaxed slabs, with the film still strained.", "shortest_distance_across_A": "The shortest distance between an atom of the substrate and one of the film.", "interface_dipole_eV": "How far joining raises the film's levels against the substrate's, from where a common vacuum level puts them."}, "search": ["the learned potential PET-MAD, with D3's dispersion, relaxed 32 placings, and has a work of separation of 0.39 J/m² for this one", "K₂PdCl₄(100) is made neutral by a partly filled outer plane, and ends, before relaxing and in 2 cells of its face, in K, Cl₄ at 1.9 Å", "Bi₂O₂S ends, before relaxing and in one cell of its face, in Bi, O₂S at 0.7 Å, Bi₂ at 1.5 Å, O₂S at 2.3 Å (the cut goes through a plane of Bi₂, and leaves it partly filled, with Bi)"], "other_endings": [], "bonding": "shortest distance across 2.59 Å (O–K, the film's atom first); contacts within 1.17 times their covalent radii and 0.7 Å of both atoms' shortest: O–K 1.8 per nm² at 2.59–2.84 Å, S–K 0.9 per nm² at 2.99 Å", "structure": {"cell_A": [[-8.022, 0.0, 0.0], [0.0, -14.009, 0.0], [0.0, 0.0, 57.6]], "symbols": "K Cl Cl Cl Cl K Pd K Pd Cl Cl Cl Cl K K Cl Cl Cl Cl K Pd K Pd Cl Cl Cl Cl K K Cl Cl Cl Cl K Pd K Pd Cl Cl Cl Cl K K Cl Cl Cl Cl K Pd K Pd Cl Cl Cl Cl K K Cl Cl Cl Cl K Pd K Pd Cl Cl Cl Cl K K Cl Cl Cl Cl K Pd K Pd Cl Cl Cl Cl K Bi O S O Bi Bi O S O Bi Bi O S O Bi Bi O S O Bi Bi O S O Bi Bi O S O Bi Bi O S O Bi Bi O S O Bi Bi O S O Bi Bi O S O Bi Bi O S O Bi Bi O S O Bi Bi O S O Bi Bi O S O Bi Bi O S O Bi Bi O S O Bi Bi O S O Bi Bi O S O Bi Bi O S O Bi Bi O S O Bi Bi O S O Bi Bi O S O Bi Bi O S O Bi Bi O S O Bi Bi O S O Bi Bi O S O Bi Bi O S O Bi Bi O S O Bi", "substrate_atoms": 84, "positions_from_the_learned_potential_A": [[-2.01, -7.0, 7.15], [-0.01, -1.66, 8.63], [-0.0, -5.35, 8.63], [-4.02, -1.65, 8.63], [-4.01, -5.34, 8.64], [-2.01, -3.5, 10.33], [-8.01, -7.0, 10.26], [-6.02, -3.5, 10.25], [-4.02, -7.0, 10.26], [-8.01, -5.37, 11.91], [-8.01, -1.64, 11.91], [-4.03, -5.37, 11.91], [-4.03, -1.64, 11.91], [-2.01, -7.0, 13.76], [-6.02, -7.0, 13.76], [0.0, -1.64, 15.62], [0.0, -5.37, 15.62], [-4.01, -1.64, 15.62], [-4.01, -5.37, 15.62], [-2.01, -3.5, 17.26], [0.0, -7.0, 17.26], [-6.02, -3.5, 17.26], [-4.01, -7.0, 17.26], [0.0, -5.37, 18.9], [0.0, -1.64, 18.9], [-4.01, -5.37, 18.9], [-4.01, -1.64, 18.9], [-2.01, -7.0, 20.76], [-6.02, -7.0, 20.76], [-0.01, -1.6, 22.65], [-0.01, -5.37, 22.57], [-4.04, -1.6, 22.67], [-4.01, -5.38, 22.57], [-2.01, -3.46, 24.12], [-0.07, -7.01, 24.22], [-6.03, -3.5, 24.13], [-3.86, -7.01, 24.22], [-0.0, -5.31, 25.83], [-0.07, -1.67, 25.92], [-3.86, -5.3, 25.82], [-4.11, -1.69, 25.95], [-5.9, -7.18, 26.95], [-2.01, -14.01, 7.15], [-0.01, -8.66, 8.63], [-0.0, -12.35, 8.63], [-4.02, -8.66, 8.63], [-4.01, -12.35, 8.64], [-2.01, -10.5, 10.33], [-8.01, -14.01, 10.26], [-6.02, -10.5, 10.25], [-4.02, -14.01, 10.26], [-8.01, -12.37, 11.91], [-8.01, -8.64, 11.91], [-4.03, -12.37, 11.91], [-4.03, -8.64, 11.91], [-2.01, 0.0, 13.76], [-6.02, 0.0, 13.76], [0.0, -8.64, 15.62], [0.0, -12.37, 15.62], [-4.01, -8.64, 15.62], [-4.01, -12.37, 15.62], [-2.01, -10.51, 17.26], [0.0, 0.0, 17.26], [-6.02, -10.51, 17.26], [-4.01, 0.0, 17.26], [0.0, -12.37, 18.9], [0.0, -8.64, 18.9], [-4.01, -12.37, 18.9], [-4.01, -8.64, 18.9], [-2.01, 0.0, 20.76], [-6.02, 0.0, 20.76], [-0.02, -8.66, 22.6], [-7.99, -12.36, 22.67], [-3.98, -8.67, 22.61], [-4.02, -12.37, 22.7], [-1.98, -10.59, 24.25], [-0.03, -13.99, 24.32], [-6.0, -10.49, 24.3], [-4.05, -14.0, 24.35], [-0.05, -12.35, 25.98], [-0.11, -8.66, 25.85], [-4.04, -12.36, 26.0], [-3.7, -8.66, 25.86], [-6.12, -13.95, 27.64], [-2.76, -0.08, 50.45], [-4.48, -1.3, 50.02], [-4.27, -12.06, 49.83], [-3.82, -8.33, 49.74], [-5.54, -9.36, 49.1], [-3.83, -6.28, 48.86], [-5.87, -7.26, 48.29], [-2.12, -3.92, 48.15], [-2.46, -0.41, 48.34], [-4.64, -1.59, 47.89], [-2.63, -12.37, 47.31], [-4.48, -13.37, 46.65], [-4.36, -9.9, 46.72], [-3.89, -6.41, 46.69], [-5.77, -7.33, 45.96], [-3.63, -4.12, 45.76], [-5.93, -5.31, 45.07], [-2.18, -1.84, 45.05], [-2.45, -12.38, 45.04], [-4.59, -13.4, 44.38], [-2.59, -10.26, 44.13], [-4.45, -11.29, 43.47], [-4.18, -7.82, 43.45], [-3.93, -4.35, 43.43], [-5.8, -5.37, 42.78], [-3.79, -2.23, 42.52], [-5.93, -3.26, 41.87], [-2.18, -13.8, 41.85], [-2.45, -10.33, 41.83], [-4.59, -11.35, 41.18], [-2.59, -8.21, 40.92], [-4.45, -9.24, 40.26], [-4.18, -5.77, 40.25], [-3.93, -2.3, 40.23], [-5.8, -3.32, 39.57], [-3.79, -0.18, 39.32], [-5.93, -1.21, 38.66], [-2.18, -11.75, 38.64], [-2.45, -8.28, 38.62], [-4.59, -9.3, 37.97], [-2.59, -6.16, 37.72], [-4.45, -7.19, 37.06], [-4.18, -3.71, 37.04], [-3.93, -0.24, 37.02], [-5.8, -1.27, 36.37], [-3.79, -12.14, 36.11], [-5.93, -13.17, 35.46], [-2.18, -9.7, 35.44], [-2.45, -6.22, 35.42], [-4.59, -7.25, 34.77], [-2.59, -4.11, 34.51], [-4.49, -5.14, 33.91], [-4.2, -1.62, 33.89], [-3.92, -12.21, 33.84], [-5.62, -13.39, 33.11], [-3.76, -10.19, 32.92], [-5.88, -11.09, 32.2], [-2.38, -7.64, 32.13], [-2.48, -4.13, 32.26], [-4.69, -5.18, 31.6], [-2.64, -1.98, 31.07], [-4.5, -3.12, 30.64], [-4.12, -13.58, 30.71], [-3.88, -10.22, 30.57], [-5.85, -11.13, 30.0], [-3.46, -8.15, 29.73], [-5.96, -9.09, 29.12], [-2.3, -5.5, 29.2], [-2.55, -2.34, 28.94], [-4.64, -3.44, 28.47], [-6.77, -0.08, 50.45], [-0.47, -1.3, 50.02], [-0.26, -12.06, 49.83], [-7.84, -8.33, 49.74], [-1.53, -9.36, 49.1], [-7.85, -6.28, 48.86], [-1.86, -7.26, 48.29], [-6.13, -3.92, 48.15], [-6.48, -0.41, 48.34], [-0.62, -1.59, 47.89], [-6.65, -12.37, 47.31], [-0.47, -13.37, 46.65], [-0.35, -9.9, 46.72], [-7.9, -6.41, 46.69], [-1.76, -7.33, 45.96], [-7.64, -4.12, 45.76], [-1.92, -5.31, 45.07], [-6.19, -1.84, 45.05], [-6.46, -12.38, 45.04], [-0.58, -13.4, 44.38], [-6.6, -10.26, 44.13], [-0.44, -11.29, 43.47], [-0.17, -7.82, 43.45], [-7.94, -4.35, 43.43], [-1.79, -5.37, 42.78], [-7.8, -2.23, 42.52], [-1.92, -3.26, 41.87], [-6.19, -13.8, 41.85], [-6.46, -10.33, 41.83], [-0.58, -11.35, 41.18], [-6.6, -8.21, 40.92], [-0.44, -9.24, 40.26], [-0.17, -5.77, 40.25], [-7.94, -2.3, 40.23], [-1.79, -3.32, 39.57], [-7.8, -0.18, 39.32], [-1.92, -1.21, 38.66], [-6.19, -11.75, 38.64], [-6.46, -8.28, 38.62], [-0.58, -9.3, 37.97], [-6.6, -6.16, 37.72], [-0.44, -7.19, 37.06], [-0.17, -3.71, 37.04], [-7.94, -0.24, 37.02], [-1.79, -1.27, 36.37], [-7.8, -12.14, 36.11], [-1.92, -13.17, 35.46], [-6.19, -9.7, 35.44], [-6.46, -6.22, 35.42], [-0.58, -7.25, 34.77], [-6.6, -4.11, 34.51], [-0.48, -5.14, 33.92], [-0.2, -1.63, 33.91], [-7.93, -12.22, 33.84], [-1.62, -13.39, 33.15], [-7.77, -10.19, 32.96], [-1.91, -11.13, 32.19], [-6.42, -7.62, 32.26], [-6.51, -4.14, 32.27], [-0.64, -5.15, 31.59], [-6.63, -1.98, 31.04], [-0.48, -3.09, 30.58], [-0.08, -13.58, 30.72], [-7.88, -10.27, 30.65], [-1.83, -11.32, 30.02], [-7.69, -8.16, 29.87], [-1.75, -9.21, 29.17], [-6.39, -5.41, 29.3], [-6.4, -2.21, 28.92], [-0.74, -3.49, 28.44]], "relaxed_positions_A": [[-2.01, -7.0, 7.15], [-0.01, -1.66, 8.63], [-0.0, -5.35, 8.63], [-4.02, -1.65, 8.63], [-4.01, -5.34, 8.64], [-2.01, -3.5, 10.33], [-8.01, -7.0, 10.26], [-6.02, -3.5, 10.25], [-4.02, -7.0, 10.26], [-8.01, -5.37, 11.91], [-8.01, -1.64, 11.91], [-4.03, -5.37, 11.91], [-4.03, -1.64, 11.91], [-2.01, -7.0, 13.76], [-6.02, -7.0, 13.76], [0.0, -1.64, 15.62], [0.0, -5.37, 15.62], [-4.01, -1.64, 15.62], [-4.01, -5.37, 15.62], [-2.01, -3.5, 17.26], [0.0, -7.0, 17.26], [-6.02, -3.5, 17.26], [-4.01, -7.0, 17.26], [0.0, -5.37, 18.9], [0.0, -1.64, 18.9], [-4.01, -5.37, 18.9], [-4.01, -1.64, 18.9], [-2.01, -7.0, 20.76], [-6.02, -7.0, 20.76], [0.0, -1.6, 22.63], [-0.02, -5.37, 22.57], [-4.04, -1.6, 22.65], [-4.01, -5.38, 22.57], [-2.01, -3.46, 24.14], [-0.09, -7.01, 24.21], [-6.03, -3.51, 24.16], [-3.86, -7.01, 24.21], [-0.04, -5.34, 25.82], [-0.04, -1.66, 25.89], [-3.89, -5.32, 25.81], [-4.09, -1.66, 25.92], [-5.93, -7.22, 26.98], [-2.01, -14.01, 7.15], [-0.01, -8.66, 8.63], [-0.0, -12.35, 8.63], [-4.02, -8.66, 8.63], [-4.01, -12.35, 8.64], [-2.01, -10.5, 10.33], [-8.01, -14.01, 10.26], [-6.02, -10.5, 10.25], [-4.02, -14.01, 10.26], [-8.01, -12.37, 11.91], [-8.01, -8.64, 11.91], [-4.03, -12.37, 11.91], [-4.03, -8.64, 11.91], [-2.01, 0.0, 13.76], [-6.02, 0.0, 13.76], [0.0, -8.64, 15.62], [0.0, -12.37, 15.62], [-4.01, -8.64, 15.62], [-4.01, -12.37, 15.62], [-2.01, -10.51, 17.26], [0.0, 0.0, 17.26], [-6.02, -10.51, 17.26], [-4.01, 0.0, 17.26], [0.0, -12.37, 18.9], [0.0, -8.64, 18.9], [-4.01, -12.37, 18.9], [-4.01, -8.64, 18.9], [-2.01, 0.0, 20.76], [-6.02, 0.0, 20.76], [-0.02, -8.66, 22.59], [-7.98, -12.36, 22.64], [-3.97, -8.66, 22.6], [-4.03, -12.37, 22.67], [-1.99, -10.61, 24.23], [-0.01, -13.99, 24.29], [-6.0, -10.49, 24.29], [-4.06, -13.99, 24.32], [-0.03, -12.35, 25.94], [-0.15, -8.67, 25.83], [-4.05, -12.36, 25.97], [-3.71, -8.67, 25.83], [-6.11, -13.96, 27.66], [-2.76, -0.09, 50.49], [-4.47, -1.31, 50.05], [-4.27, -12.07, 49.86], [-3.82, -8.34, 49.77], [-5.53, -9.36, 49.14], [-3.83, -6.28, 48.9], [-5.86, -7.27, 48.32], [-2.12, -3.93, 48.19], [-2.46, -0.41, 48.38], [-4.63, -1.59, 47.93], [-2.63, -12.38, 47.35], [-4.48, -13.38, 46.69], [-4.36, -9.9, 46.76], [-3.88, -6.42, 46.72], [-5.77, -7.34, 45.99], [-3.62, -4.12, 45.79], [-5.93, -5.32, 45.11], [-2.18, -1.85, 45.09], [-2.44, -12.39, 45.07], [-4.58, -13.41, 44.42], [-2.58, -10.27, 44.16], [-4.45, -11.3, 43.5], [-4.18, -7.83, 43.49], [-3.92, -4.35, 43.47], [-5.8, -5.38, 42.81], [-3.78, -2.24, 42.56], [-5.93, -3.27, 41.9], [-2.18, -13.81, 41.88], [-2.44, -10.34, 41.86], [-4.58, -11.36, 41.21], [-2.58, -8.22, 40.96], [-4.45, -9.25, 40.3], [-4.18, -5.77, 40.28], [-3.92, -2.3, 40.26], [-5.8, -3.33, 39.61], [-3.78, -0.19, 39.35], [-5.93, -1.22, 38.7], [-2.18, -11.76, 38.68], [-2.44, -8.28, 38.66], [-4.58, -9.31, 38.01], [-2.58, -6.17, 37.75], [-4.45, -7.2, 37.09], [-4.18, -3.72, 37.08], [-3.92, -0.25, 37.06], [-5.8, -1.28, 36.4], [-3.78, -12.15, 36.15], [-5.93, -13.18, 35.49], [-2.18, -9.71, 35.47], [-2.44, -6.23, 35.45], [-4.58, -7.26, 34.8], [-2.58, -4.12, 34.55], [-4.48, -5.15, 33.95], [-4.18, -1.61, 33.92], [-3.92, -12.21, 33.87], [-5.63, -13.39, 33.17], [-3.77, -10.2, 32.96], [-5.89, -11.09, 32.22], [-2.35, -7.65, 32.15], [-2.48, -4.14, 32.31], [-4.67, -5.16, 31.64], [-2.65, -1.93, 31.06], [-4.48, -3.11, 30.65], [-4.12, -13.59, 30.71], [-3.89, -10.21, 30.59], [-5.86, -11.12, 30.04], [-3.46, -8.15, 29.78], [-5.98, -9.1, 29.12], [-2.3, -5.47, 29.21], [-2.53, -2.3, 28.95], [-4.66, -3.44, 28.49], [-6.77, -0.09, 50.49], [-0.46, -1.31, 50.05], [-0.26, -12.07, 49.86], [-7.83, -8.34, 49.77], [-1.52, -9.36, 49.14], [-7.84, -6.28, 48.9], [-1.85, -7.27, 48.32], [-6.13, -3.93, 48.19], [-6.47, -0.41, 48.38], [-0.62, -1.59, 47.93], [-6.64, -12.38, 47.35], [-0.47, -13.38, 46.69], [-0.35, -9.9, 46.76], [-7.89, -6.42, 46.72], [-1.76, -7.34, 45.99], [-7.63, -4.12, 45.79], [-1.92, -5.32, 45.11], [-6.19, -1.85, 45.09], [-6.46, -12.39, 45.07], [-0.57, -13.41, 44.42], [-6.6, -10.27, 44.16], [-0.44, -11.3, 43.5], [-0.17, -7.83, 43.49], [-7.93, -4.35, 43.47], [-1.78, -5.38, 42.81], [-7.8, -2.24, 42.56], [-1.92, -3.27, 41.9], [-6.19, -13.81, 41.88], [-6.46, -10.34, 41.86], [-0.57, -11.36, 41.21], [-6.6, -8.22, 40.96], [-0.44, -9.25, 40.3], [-0.17, -5.77, 40.28], [-7.93, -2.3, 40.26], [-1.78, -3.33, 39.61], [-7.8, -0.19, 39.35], [-1.92, -1.22, 38.7], [-6.19, -11.76, 38.68], [-6.46, -8.28, 38.66], [-0.57, -9.31, 38.01], [-6.6, -6.17, 37.75], [-0.44, -7.2, 37.09], [-0.17, -3.72, 37.08], [-7.93, -0.25, 37.06], [-1.78, -1.28, 36.4], [-7.8, -12.15, 36.15], [-1.92, -13.18, 35.49], [-6.19, -9.71, 35.47], [-6.46, -6.23, 35.45], [-0.57, -7.26, 34.8], [-6.6, -4.12, 34.55], [-0.47, -5.15, 33.95], [-0.18, -1.62, 33.93], [-7.93, -12.22, 33.87], [-1.63, -13.4, 33.2], [-7.76, -10.2, 33.0], [-1.91, -11.13, 32.21], [-6.39, -7.64, 32.26], [-6.5, -4.14, 32.31], [-0.64, -5.13, 31.63], [-6.63, -1.97, 31.06], [-0.46, -3.09, 30.6], [-0.08, -13.57, 30.73], [-7.89, -10.26, 30.67], [-1.84, -11.3, 30.05], [-7.7, -8.17, 29.91], [-1.77, -9.2, 29.19], [-6.37, -5.38, 29.29], [-6.39, -2.19, 28.94], [-0.75, -3.47, 28.47]], "largest_force_eV_per_A": 0.075}, "notes_on_the_results": {"warnings": ["K₂PdCl₄'s bare levels, and so the dipole, are those of its partly filled plane, and may be far from a real surface's. So may the line-up, where the crystals hardly bond.", "Bi₂O₂S's bare levels, and so the dipole, are those of its partly filled plane, and may be far from a real surface's. So may the line-up, where the crystals hardly bond.", "The comparison with measurements had no search of the whole zone, and took every spin–orbit shift from r²SCAN, so it doesn't test how the edges of Bi₂O₂S are found here."]}, "run_times": ["structure search with the learned potential PET-MAD and D3 (224 atoms): 544 s on 16 vCPUs (AMD EPYC).", "r²SCAN+rVV10 potentials and edges of a bulk crystal in our DFT code, 2 runs (7 to 10 atoms): 5 to 6 s each on 16 vCPUs (AMD EPYC, Intel Xeon).", "HSE06 band edges of a bulk crystal in our DFT code, 2 runs (7 to 10 atoms): 6 to 12 s each on 16 vCPUs (AMD EPYC).", "r²SCAN+rVV10 relaxation of a slab in our DFT code, 3 runs (84 to 224 atoms): 40 to 1,259 s each on 16 vCPUs (AMD EPYC).", "r²SCAN+rVV10 single point of a slab in our DFT code (224 atoms): 431 s on 60 vCPUs (Intel Xeon).", "r²SCAN+rVV10 single point of a slab in our DFT code, 2 runs (84 to 140 atoms): 142 to 144 s each on 16 vCPUs (Intel Xeon).", "HSE06 band edges of K₂PdCl₄, at listed points and over the zone, in our DFT code (7 atoms): 13 s on 16 vCPUs (AMD EPYC).", "HSE06 band edges of Bi₂O₂S, at listed points and over the zone, in our DFT code (10 atoms): 16 s on 16 vCPUs (AMD EPYC).", "HSE06 band edges of Bi₂O₂S over the zone, without and with spin–orbit coupling, each started from r²SCAN, in our DFT code (10 atoms): 203 s on 16 vCPUs (Intel Xeon)."]}